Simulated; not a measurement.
{"formula": "FrGdSe2", "space_group": "R-3m", "property": "effective masses", "method": {"name": "r²SCAN+rVV10 without spin–orbit coupling or phonons, as the bare bands' conductivity masses, averaged over each edge's carriers at 300 K", "program": "The DFT code and BoltzTraP2 26.3.1", "known_error": "We have no test on magnets, whose masses depend strongly on the functional."}, "notes": ["A carrier's mass is the harmonic mean over directions.", "The distance to the next band is the least at one k-point, among the states within 0.1 eV of the edge.", "The masses are averaged over magnetic domains.", "Spin–orbit coupling on its heavy atoms can change the masses markedly.", "The moments are held in their order, which a real crystal may have lost at 300 K. Another order, even of nearly the same energy, can halve or double a heavy mass.", "The remaining notes are on the crystal's structure and ground state.", "Nearly all the compounds of Fr from which the hull is built are copies of like elements' compounds, so a missing competing phase is likelier than usual.", "The gap in r²SCAN+rVV10 is typically 20 to 30% too narrow, by our tests.", "With spin–orbit coupling a gap in r²SCAN+rVV10 is usually too narrow, so it needn't be nearer the real one than the gap without.", "r²SCAN+rVV10 can choose the wrong magnetic order, or give one to a crystal that really has none."], "structure": {"cell": {"a": 4.267, "c": 25.436}, "sites": [["Fr", "3a", 0, 0, 0], ["Gd", "3b", 0, 0, 0.5], ["Se", "6c", 0, 0, 0.228]], "relaxed_in": "r²SCAN+rVV10", "starting_structure": "a guess, made by putting other elements into another crystal's structure, with its cell estimated from like compounds, by learned potentials and a fit to DFT's volumes"}, "values": {"electron_mass_mₑ": 0.52, "electron_masses_by_direction_mₑ": {"in the ab plane": 0.48, "along c": 0.6}, "electron_density_of_states_mass_mₑ": 0.96, "effective_density_of_conduction_states_at_300_K_per_cm3": 2.3e+19, "distance_to_the_next_conduction_band_of_its_spin_eV": 0.28, "hole_mass_mₑ": 0.93, "hole_masses_by_direction_mₑ": {"in the ab plane": 0.67, "along c": 4.7}, "hole_density_of_states_mass_mₑ": 1.8, "effective_density_of_valence_states_at_300_K_per_cm3": 6e+19, "distance_to_the_next_valence_band_of_its_spin_eV": 0.0}, "ground_state": {"method": "r²SCAN+rVV10", "program": "dft", "energy_above_hull_meV_per_atom": 0, "magnetic_order": "antiferromagnetic"}, "notes_on_the_results": {"notes": ["Two bands of one spin meet at the valence top, to within 5 meV.", "The magnetic cell is twice as large as the crystal's primitive cell. That folds the bands, so the next band can be the same one, brought from another wavevector."]}, "run_times": {"this_property": ["r²SCAN+rVV10 single point with band energies, 6 runs (8 atoms, 196 k-points, spin-polarised): from 47 s (bands at 64 k-points) to 2.5 min (bands at 289 k-points) on 16 vCPUs, summing to 8.4 min.", "BoltzTraP2, band interpolation and Boltzmann transport (8 atoms, 10 bands, 634 irreducible k-points): 34 s on 4 vCPUs (AMD EPYC).", "Together these used 2.3 vCPU-hours."]}}